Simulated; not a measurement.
{"material": "P2₁/m PbTi₃O₇(100) on Fm-3m PrN(100)", "family": "junctions of semiconductors and insulators", "design": {"substrate": "PrN", "film": "PbTi3O7", "fit": 1}, "method": "One abrupt interface between two stoichiometric slabs in vacuum, at 0 K, with the film strained to the substrate. Indices are on the axes of each space group's standard setting. Each crystal was relaxed beforehand in r²SCAN+rVV10 in VASP. The learned potential PET-MAD ranked its faces and endings, and with D3 chose the arrangement, and but for magnetic metals and some other magnets set the film's thinning and inner displacements and each slab's far face, which DFT holds as they are. r²SCAN+rVV10 in our DFT code (PAW, 480 eV, dipole correction) relaxed up to 6 Å on each side of the interface, and the same atoms of each slab alone, for up to three pairs of endings. The values are those of the pair with the highest work of separation less the cost of its two cuts, which is the potential's less what the bare slabs gain in DFT. Band edges are those of the unstrained bulk crystals in HSE06, plus any spin–orbit shift from r²SCAN in VASP, lined up by the atoms' potentials in each slab's middle, and followed to the interface along any field there.", "check_against_measurements": {"summary": "The valence offsets were compared with published measurements on 103 pairs, whatever face was measured, and the conduction offsets on 40, many of them derived from measured gaps. They were 0.91 and 0.93 eV off (root mean square). Half of the valence offsets were within 0.38 eV, but 19 missed by over 1 eV, and the worst by 3.9 eV. Sorted afterwards, those with a face that is said to be made neutral by a partly filled plane, or with a warning of a field, did no better than predicting no change, and those with a gap of over 6 eV were about 1.2 eV off. The work and the dipole are unchecked. About a fifth of the library was added after this comparison: most of its magnets, ordered alloys and semimetals, every crystal of over 24 atoms, and those with Pr, Nd or a noble gas.", "properties": {"valence offset": {"bar": "missed, with a mean error in a change of 0.92 eV, against a bar of 0.35 and 1.76 for predicting no change", "least_change_taken_as_resolved": "0.95 eV"}, "conduction offset": {"bar": "missed, with a mean error in a change of 0.70 eV, against a bar of 0.35 and 1.42 for predicting no change", "least_change_taken_as_resolved": "0.95 eV"}}}, "warnings": ["The 4f electrons of Pr are held in the core, as for a trivalent atom, by pslibrary's PAW files with an added f projector that was set by agreement with VASP.", "In real PrN, 4f levels can lie inside this gap, which may then be narrower, and neither code has them.", "Nothing tests how far the two crystals would react in time, or whether this interface could be grown. Other faces, endings or oxygen contents can give very different values."], "caution": "Some of these results are doubtful; see the notes after them.", "substrate": {"formula": "PrN", "space_group": "Fm-3m", "lattice_lengths_A": [5.202, 5.202, 5.202], "face": "(100)", "cells_in_the_ending": 1, "outer_planes_before_relaxing": "PrN, PrN at 2.6 Å", "on_the_relaxed_bare_face": "each element's outermost atom lies at a depth of 0.0 Å for Pr and 0.1 Å for N", "hse06_gap_eV": 0.42, "r2scan_rvv10_gap_without_spin_orbit_coupling_eV": 0.06, "spin_orbit_coupling_included": true, "bare_ionisation_energy_eV": 3.53, "bare_electron_affinity_eV": 3.12}, "film": {"formula": "PbTi3O7", "space_group": "P2_1/m", "lattice_lengths_A": [6.585, 3.808, 10.722], "face": "(100)", "cells_in_the_ending": 1, "outer_planes_before_relaxing": "PbO, O at 1.0 Å, TiO₂ at 1.6 Å, Ti at 2.0 Å (the cut goes through a plane of Pb₂O, and leaves it partly filled, with PbO)", "on_the_relaxed_bare_face": "each element's outermost atom lies at a depth of 0.0 Å for Pb, 0.4 Å for O and 1.9 Å for Ti", "note": "The lattice lengths are the unstrained crystal's, and the bare levels the strained film's.", "hse06_gap_eV": 3.29, "r2scan_rvv10_gap_without_spin_orbit_coupling_eV": 2.32, "spin_orbit_coupling_included": true, "bare_ionisation_energy_eV": 5.76, "bare_electron_affinity_eV": 2.47}, "fit": "1 cell of PbTi₃O₇(100) on 3 of PrN(100), with [010] along [011], in 40.6 Å² and 120 atoms; the film is strained by +2.9% and −3.4% in the plane and +0.7% along its normal", "values": {"valence_offset_eV": -2.08, "conduction_offset_eV": 0.78, "work_of_separation_J_per_m2": 0.97, "shortest_distance_across_A": 2.3, "interface_dipole_eV": 0.14, "alignment": "straddling (type I), with the lower conduction edge in PrN and the higher valence edge in PrN"}, "standard_errors": {}, "definitions": {"valence_offset_eV": "The film's valence edge less the substrate's.", "conduction_offset_eV": "The film's conduction edge less the substrate's.", "work_of_separation_J_per_m2": "The energy to part the interface into two relaxed slabs, with the film still strained.", "shortest_distance_across_A": "The shortest distance between an atom of the substrate and one of the film.", "interface_dipole_eV": "How far joining raises the film's levels against the substrate's, from where a common vacuum level puts them."}, "search": ["the learned potential PET-MAD, with D3's dispersion, relaxed 32 placings, and has a work of separation of 1.16 J/m² for this one", "PrN ends, before relaxing and in one cell of its face, in PrN, PrN at 2.6 Å", "PbTi₃O₇ ends, before relaxing and in one cell of its face, in PbO, O at 1.0 Å, TiO₂ at 1.6 Å, Ti at 2.0 Å (the cut goes through a plane of Pb₂O, and leaves it partly filled, with PbO)", "the potential has no spin, and was given La in place of Pr"], "other_endings": [], "bonding": "shortest distance across 2.30 Å (Pb–N, the film's atom first); contacts within 1.17 times their covalent radii and 0.7 Å of both atoms' shortest: Pb–N 2.5 per nm² at 2.30 Å, O–Pr 4.9 per nm² at 2.38–2.69 Å", "structure": {"cell_A": [[3.679, 0.0, 0.0], [0.0, 11.036, 0.0], [0.0, 0.0, 56.0]], "symbols": "Pr N Pr N Pr N Pr N Pr N Pr N Pr N Pr N Pr N Pr N Pr N Pr N Pr N Pr N Pr N Pr N Pr N Pr N Pr N Pr N Pr N Pr N Pr N Pr N Pr N Pr N Pr N Pb O O O Ti O Ti O O Ti O O Ti O O Ti O Ti O O O Pb Pb O O O Ti O Ti O O Ti O O Ti O O Ti O Ti O O O Pb Pb O O O Ti O Ti O O Ti O O Ti O O Ti O Ti O O O Pb", "substrate_atoms": 54, "positions_from_the_learned_potential_A": [[0.0, 0.0, 6.88], [1.84, 1.83, 6.99], [1.84, 1.84, 9.44], [3.68, 0.0, 9.35], [3.68, 3.68, 12.07], [1.84, 1.84, 12.07], [1.84, 1.84, 14.68], [-0.0, 3.68, 14.68], [0.0, 0.0, 17.28], [1.84, 1.84, 17.28], [1.84, 1.84, 19.88], [3.68, -0.0, 19.88], [0.0, 0.0, 22.48], [1.84, 1.84, 22.48], [1.84, 1.91, 25.06], [0.0, 11.02, 25.07], [0.0, 0.14, 27.55], [1.84, 1.97, 27.51], [0.0, 3.68, 6.88], [1.84, 5.51, 6.99], [1.84, 5.52, 9.44], [3.68, 3.68, 9.35], [3.68, 7.36, 12.07], [1.84, 5.52, 12.07], [1.84, 5.52, 14.68], [-0.0, 7.36, 14.68], [-0.0, 3.68, 17.28], [1.84, 5.52, 17.28], [1.84, 5.52, 19.88], [3.68, 3.68, 19.88], [-0.0, 3.68, 22.48], [1.84, 5.52, 22.48], [1.84, 5.5, 25.14], [0.0, 3.68, 25.09], [0.0, 3.66, 27.92], [1.84, 5.49, 27.56], [0.0, 7.36, 6.88], [1.84, 9.19, 6.99], [1.84, 9.2, 9.44], [3.68, 7.36, 9.35], [3.68, 11.04, 12.07], [1.84, 9.2, 12.07], [1.84, 9.2, 14.68], [-0.0, 11.04, 14.68], [-0.0, 7.36, 17.28], [1.84, 9.2, 17.28], [1.84, 9.2, 19.88], [3.68, 7.36, 19.88], [-0.0, 7.36, 22.48], [1.84, 9.2, 22.48], [1.84, 9.14, 25.14], [0.0, 7.36, 25.14], [3.68, 7.19, 27.85], [1.84, 9.17, 27.66], [3.66, 2.2, 49.12], [1.86, 0.5, 48.7], [1.83, 3.2, 48.06], [0.0, 6.44, 47.45], [0.01, 8.14, 47.22], [1.85, 8.7, 47.65], [1.85, 10.72, 47.15], [0.01, 10.27, 46.77], [1.84, 1.36, 46.16], [1.84, 3.33, 46.23], [3.68, 3.76, 46.07], [1.84, 5.35, 45.75], [3.68, 5.73, 45.59], [0.0, 7.85, 45.37], [1.84, 10.05, 44.88], [0.01, 9.66, 44.51], [0.0, 0.59, 44.18], [1.84, 1.09, 44.2], [1.84, 2.9, 44.2], [0.0, 5.56, 43.71], [0.0, 9.2, 42.83], [1.84, 6.76, 42.57], [0.0, 3.51, 42.52], [1.84, 1.07, 42.26], [1.84, 4.72, 41.45], [0.01, 7.36, 40.89], [0.0, 9.17, 40.88], [1.84, 9.64, 40.87], [1.84, 0.66, 40.54], [0.0, 0.17, 40.19], [1.84, 2.42, 39.73], [1.84, 4.41, 39.61], [0.0, 4.81, 39.41], [1.84, 6.42, 39.11], [3.68, 6.82, 38.92], [0.0, 8.81, 38.8], [1.84, 0.02, 38.34], [0.0, 10.57, 37.99], [0.0, 1.59, 37.67], [1.84, 2.06, 37.65], [1.84, 3.87, 37.64], [0.01, 6.52, 37.08], [0.0, 10.16, 36.27], [1.84, 7.73, 36.01], [0.0, 4.47, 35.96], [1.84, 2.03, 35.7], [1.84, 5.7, 34.79], [0.0, 8.32, 34.3], [0.01, 10.1, 34.35], [1.84, 10.65, 34.31], [1.84, 1.59, 34.02], [0.0, 1.22, 33.64], [1.84, 3.44, 33.14], [1.84, 5.51, 32.95], [0.0, 5.86, 32.72], [1.84, 7.48, 32.5], [3.68, 7.83, 32.22], [0.0, 9.87, 32.31], [1.84, 1.07, 31.83], [0.0, 0.59, 31.54], [0.0, 2.65, 30.77], [1.84, 3.14, 31.29], [1.84, 4.83, 30.97], [0.0, 7.7, 30.39], [0.0, 0.03, 29.89], [1.84, 9.31, 29.99]], "relaxed_positions_A": [[0.0, 0.0, 6.88], [1.84, 1.83, 6.99], [1.84, 1.84, 9.44], [3.68, 0.0, 9.35], [3.68, 3.68, 12.07], [1.84, 1.84, 12.07], [1.84, 1.84, 14.68], [0.0, 3.68, 14.68], [0.0, 0.0, 17.28], [1.84, 1.84, 17.28], [1.84, 1.84, 19.88], [3.68, 0.0, 19.88], [0.0, 0.0, 22.48], [1.84, 1.84, 22.48], [1.84, 1.88, 25.04], [0.0, 11.02, 25.08], [0.0, 0.14, 27.56], [1.84, 1.9, 27.48], [0.0, 3.68, 6.88], [1.84, 5.51, 6.99], [1.84, 5.52, 9.44], [3.68, 3.68, 9.35], [3.68, 7.36, 12.07], [1.84, 5.52, 12.07], [1.84, 5.52, 14.68], [0.0, 7.36, 14.68], [0.0, 3.68, 17.28], [1.84, 5.52, 17.28], [1.84, 5.52, 19.88], [3.68, 3.68, 19.88], [0.0, 3.68, 22.48], [1.84, 5.52, 22.48], [1.84, 5.52, 25.1], [0.0, 3.68, 25.13], [0.0, 3.67, 27.69], [1.84, 5.52, 27.52], [0.0, 7.36, 6.88], [1.84, 9.19, 6.99], [1.84, 9.2, 9.44], [3.68, 7.36, 9.35], [3.68, 11.04, 12.07], [1.84, 9.2, 12.07], [1.84, 9.2, 14.68], [0.0, 11.04, 14.68], [0.0, 7.36, 17.28], [1.84, 9.2, 17.28], [1.84, 9.2, 19.88], [3.68, 7.36, 19.88], [0.0, 7.36, 22.48], [1.84, 9.2, 22.48], [1.84, 9.17, 25.11], [0.0, 7.37, 25.14], [3.68, 7.21, 27.78], [1.84, 9.18, 27.67], [3.66, 2.2, 49.18], [1.86, 0.49, 48.76], [1.83, 3.2, 48.12], [0.0, 6.43, 47.51], [0.0, 8.14, 47.28], [1.84, 8.69, 47.7], [1.85, 10.72, 47.21], [0.01, 10.27, 46.83], [1.84, 1.36, 46.22], [1.84, 3.32, 46.29], [3.68, 3.76, 46.13], [1.84, 5.34, 45.81], [3.67, 5.72, 45.65], [0.0, 7.85, 45.43], [1.84, 10.04, 44.94], [0.0, 9.65, 44.57], [0.0, 0.59, 44.24], [1.84, 1.09, 44.26], [1.84, 2.9, 44.26], [0.0, 5.55, 43.77], [0.0, 9.2, 42.89], [1.84, 6.76, 42.63], [0.0, 3.5, 42.58], [1.84, 1.07, 42.32], [1.84, 4.71, 41.51], [0.01, 7.36, 40.95], [0.0, 9.17, 40.94], [1.84, 9.64, 40.92], [1.84, 0.66, 40.6], [0.0, 0.17, 40.25], [1.84, 2.42, 39.79], [1.84, 4.4, 39.67], [0.0, 4.8, 39.47], [1.84, 6.42, 39.17], [3.68, 6.82, 38.98], [0.0, 8.81, 38.86], [1.84, 0.02, 38.4], [0.0, 10.57, 38.05], [0.0, 1.59, 37.73], [1.84, 2.06, 37.71], [1.84, 3.87, 37.7], [0.0, 6.51, 37.14], [0.0, 10.16, 36.33], [1.84, 7.72, 36.07], [0.0, 4.47, 36.02], [1.84, 2.03, 35.76], [1.84, 5.67, 34.89], [0.0, 8.3, 34.38], [0.0, 10.08, 34.36], [1.84, 10.63, 34.37], [1.84, 1.58, 34.08], [0.0, 1.21, 33.7], [1.84, 3.42, 33.22], [1.84, 5.5, 33.03], [0.0, 5.86, 32.84], [1.84, 7.45, 32.54], [3.68, 7.81, 32.23], [0.0, 9.85, 32.37], [1.84, 1.05, 31.9], [0.0, 0.6, 31.57], [0.0, 2.62, 30.93], [1.84, 3.14, 31.37], [1.84, 4.84, 31.1], [0.0, 7.68, 30.43], [0.0, 0.02, 29.93], [1.84, 9.29, 29.97]], "largest_force_eV_per_A": 0.046}, "notes_on_the_results": {"warnings": ["r²SCAN all but closes PrN's gap, so its edges are less sure.", "PbTi₃O₇'s bare levels, and so the dipole, are those of its partly filled plane, and may be far from a real surface's. So may the line-up, where the crystals hardly bond."]}, "run_times": ["structure search with the learned potential PET-MAD and D3 (120 atoms): 259 s on 16 vCPUs (AMD EPYC).", "r²SCAN+rVV10 potentials and edges of a bulk crystal in our DFT code, 2 runs (2 to 22 atoms): 4 to 18 s each on 16 vCPUs (AMD EPYC).", "HSE06 band edges of a bulk crystal in our DFT code (2 atoms): 28 s on 16 vCPUs (AMD EPYC).", "HSE06 band edges of a bulk crystal in our DFT code (22 atoms): 10 s on 60 vCPUs (AMD EPYC).", "r²SCAN+rVV10 relaxation of a slab in our DFT code, 3 runs (54 to 120 atoms): 36 to 315 s each on 16 vCPUs (AMD EPYC, Intel Xeon).", "r²SCAN+rVV10 single point of a slab in our DFT code, 3 runs (54 to 120 atoms): 26 to 206 s each on 16 vCPUs (AMD EPYC)."]}